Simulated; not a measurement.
{"series": "Re clusters on Si(100)-(2×1), with one H on each dimer atom", "what_changes": "the number of atoms", "about": "These values are gathered from the members' own records, and the series may have further members that aren't given here. A pair of members is compared in the methods that have both. The methods disagree on it if two put it in opposite orders, each by more than any stated margin, and it's otherwise too close to tell if one is within that margin. Signs are counted likewise. A percentage is null where the mean size is within the margin. Agreement between methods doesn't show that they're right.", "quantities": [{"quantity": "energy per atom over the bulk metal, in eV", "methods_and_checks": ["Slab DFT in our DFT code, on the lowest flat and heaped clusters that a search with learned potentials and DFT found. Each semilocal method relaxed those, and any hybrid's or VASP's values are single points. A positive binding is a gain. One that breaks or much stretches a bond of the slab counts as reacted, and is used only where no other was found, or where most clusters react. A cluster is heaped if an atom sits on top of others, or stands over 1.2 Å above one and clearly further from the slab, so an upright one counts. Any other is called flat, and can be tilted, puckered or even three-dimensional. Either may be a saddle. This method missed our own marks against measurements. In r²SCAN+rVV10, dimers' binding on metals had a median error of 47% (0.09 eV; always guessing the measured median gives 34%), too strong in 6 of 14, with the right sign in 10 of 11 changes over 0.1 eV. Lone atoms' binding, nearly all on metals, had a median error of 26% (0.53 eV; always guessing the measured median gives 15%), too strong in 21 of 26, with the right sign in 48 of 62 changes over 0.1 eV. Whether the flat cluster of six is the lower gave the observed wetting in 50 of 59 pairs, and wrongly said 'wets' in 9 and 'does not wet' in 0, while guessing that metals alone are wetted gets 50. No nitride, silica or passivated face was among these. The search can miss a form's lowest cluster, and the slab, its mesh or a sheet's cell can be too small. A search of twice the effort from another seed, on 25 random pairs whose surface mostly stays intact, ended over 0.1 eV lower for 8 of 129 structures and as much higher for 1 (by at most 1.2 eV, or 11% of that one's binding against free atoms). It found 6 forms that the first hadn't, and missed 3. With a denser mesh (and a metal one layer thicker) or a wider sheet, the binding per atom of 12 clusters of four against free atoms moved by at most 0.09 eV (2%). Heaped less flat moved by at most 0.11 eV (10% of its mean size), but for one case whose new search missed the lowest heap, by 2.0 eV."], "members": [{"member": "2 atoms", "note": "The surface reacts, and a lower structure may well have been missed.", "r²SCAN+rVV10": 2.6, "PBEsol": 2.34, "rev-vdW-DF2": 2.44}, {"member": "3 atoms", "note": "The surface reacts, and a lower structure may well have been missed.", "r²SCAN+rVV10": 2.37, "PBEsol": 2.03, "rev-vdW-DF2": 2.31}], "agreement": {"margin": 0.04, "all methods": {"on_each_member's_sign": {"agree": 2, "disagree": 0}, "on_each_pair's_order": {"agree": 1, "disagree": 0}}, "PBEsol against r²SCAN+rVV10": {"on_each_member's_sign": {"agree": 2, "disagree": 0}, "on_each_pair's_order": {"agree": 1, "disagree": 0}, "mean_difference": -0.3, "mean_absolute_difference_as_percent_of_the_mean_size": 12.1, "mean_absolute_difference_in_changes_between_members_as_percent_of_their_mean_size": 34.8}, "rev-vdW-DF2 against r²SCAN+rVV10": {"on_each_member's_sign": {"agree": 2, "disagree": 0}, "on_each_pair's_order": {"agree": 1, "disagree": 0}, "mean_difference": -0.11, "mean_absolute_difference_as_percent_of_the_mean_size": 4.4, "mean_absolute_difference_in_changes_between_members_as_percent_of_their_mean_size": 43.5}}}]}